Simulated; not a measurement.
{"series": "added HX (11.6 per nm², or 14/9 for each (1×1) cell of the unreconstructed face), on bare hexagonal La₂O₃(0001)", "what_changes": "the halogen X", "about": "These values are gathered from the members' own records, and the series may have further members that aren't given here. A pair of members is compared in the methods that have both. The methods disagree on it if two put it in opposite orders, each by more than any stated margin, and it's otherwise too close to tell if one is within that margin. Signs are counted likewise. A percentage is null where the mean size is within the margin. Agreement between methods doesn't show that they're right.", "quantities": [{"quantity": "the mean energy of HX(g) → HX(surface, split or whole), in eV", "methods_and_checks": ["r²SCAN+rVV10, on the lowest structures that a search on learned potentials and DFT's relaxations found. A mean or a change counts from the starting surface. RPBE, rev-vdW-DF2 and HSE06 are single points on the r²SCAN+rVV10 structures and lattice, and of those only rev-vdW-DF2 has dispersion. The cell keeps the untreated lattice, so a modified layer can be strained. Energies have no zero-point, thermal or spin–orbit terms, and none is a barrier. These values haven't been checked against measurements."], "members": [{"member": "F", "note": "Back bonds broken in the cell: 35. Added atoms that lie beneath a neighbour, other than H on N, O or a halogen: 10. Atoms other than H, N, O, S and halogens that lie over 1.2 Å from the starting places that they best match: 9 La (up to 3.3 Å; 1 lifted by over 1.5 Å, and at most 2.5). With so many moved, another matching of the atoms could give far fewer broken and new bonds. Still whole: 0 of the 14 HF. New bonds among the surface's own atoms: 10 La–O. Formed, and still on the surface: 2 H₂O (2 bonded to an atom of the surface).", "r²SCAN+rVV10": -2.26, "RPBE": -1.71, "rev-vdW-DF2": -2.04, "HSE06": -2.09}, {"member": "Cl", "note": "Back bonds broken in the cell: 34. Added atoms that lie beneath a neighbour, other than H on N, O or a halogen: 6. Atoms other than H, N, O, S and halogens that lie over 1.2 Å from the starting places that they best match: 9 La (up to 4.8 Å; 9 lifted by over 1.5 Å, and at most 4.4). With so many moved, another matching of the atoms could give far fewer broken and new bonds. Still whole: 0 of the 14 HCl. New bonds among the surface's own atoms: 5 La–O. The added atoms have parted a group of 23 of its own atoms from the rest, so which atom came from where is unsure.", "r²SCAN+rVV10": -2.09, "RPBE": -1.54, "rev-vdW-DF2": -1.87, "HSE06": -1.96}, {"member": "Br", "note": "Back bonds broken in the cell: 34. Added atoms that lie beneath a neighbour, other than H on N, O or a halogen: 6. Atoms other than H, N, O, S and halogens that lie over 1.2 Å from the starting places that they best match: 9 La (up to 5.2 Å; 9 lifted by over 1.5 Å, and at most 4.8). With so many moved, another matching of the atoms could give far fewer broken and new bonds. Still whole: 0 of the 14 HBr. New bonds among the surface's own atoms: 5 La–O. The added atoms have parted a group of 23 of its own atoms from the rest, so which atom came from where is unsure.", "r²SCAN+rVV10": -2.14, "RPBE": -1.53, "rev-vdW-DF2": -1.9, "HSE06": -2.0}], "agreement": {"margin": 0.03, "all methods": {"on_each_member's_sign": {"agree": 3, "disagree": 0}, "on_each_pair's_order": {"agree": 2, "disagree": 0, "too_close_to_tell": 1}}, "RPBE against r²SCAN+rVV10": {"on_each_member's_sign": {"agree": 3, "disagree": 0}, "on_each_pair's_order": {"agree": 2, "disagree": 0, "too_close_to_tell": 1}, "mean_difference": 0.57, "mean_absolute_difference_as_percent_of_the_mean_size": 26.3, "mean_absolute_difference_in_changes_between_members_as_percent_of_their_mean_size": 35.3}, "rev-vdW-DF2 against r²SCAN+rVV10": {"on_each_member's_sign": {"agree": 3, "disagree": 0}, "on_each_pair's_order": {"agree": 2, "disagree": 0, "too_close_to_tell": 1}, "mean_difference": 0.227, "mean_absolute_difference_as_percent_of_the_mean_size": 10.5, "mean_absolute_difference_in_changes_between_members_as_percent_of_their_mean_size": 11.8}, "HSE06 against r²SCAN+rVV10": {"on_each_member's_sign": {"agree": 3, "disagree": 0}, "on_each_pair's_order": {"agree": 3, "disagree": 0}, "mean_difference": 0.147, "mean_absolute_difference_as_percent_of_the_mean_size": 6.8, "mean_absolute_difference_in_changes_between_members_as_percent_of_their_mean_size": 23.5}}}, {"quantity": "the rise of the vacuum level over the slab's inside, in eV", "methods_and_checks": ["r²SCAN+rVV10, on the lowest structures that a search on learned potentials and DFT's relaxations found. A mean or a change counts from the starting surface. RPBE, rev-vdW-DF2 and HSE06 are single points on the r²SCAN+rVV10 structures and lattice, and of those only rev-vdW-DF2 has dispersion. The cell keeps the untreated lattice, so a modified layer can be strained. Energies have no zero-point, thermal or spin–orbit terms, and none is a barrier. These values haven't been checked against measurements. A rebuilt layer's shift of levels depends on the structure that its search ended in, which all the methods share. In 76 such layers a second search moved it by a mean 22% (0.24 eV) in r²SCAN+rVV10, and by up to 2 eV, with a change of sign. It moved 78 plain overlayers' shifts by a mean 4%, and seven of those by 0.05 to 0.5 eV."], "members": [{"member": "F", "r²SCAN+rVV10": -0.38, "RPBE": -0.26, "rev-vdW-DF2": -0.4, "HSE06": -0.37}, {"member": "Cl", "r²SCAN+rVV10": 1.73, "RPBE": 1.74, "rev-vdW-DF2": 1.62, "HSE06": 1.77}, {"member": "Br", "r²SCAN+rVV10": 2.05, "RPBE": 2.0, "rev-vdW-DF2": 1.89, "HSE06": 2.08}], "agreement": {"margin": 0.03, "all methods": {"on_each_member's_sign": {"agree": 3, "disagree": 0}, "on_each_pair's_order": {"agree": 3, "disagree": 0}}, "RPBE against r²SCAN+rVV10": {"on_each_member's_sign": {"agree": 3, "disagree": 0}, "on_each_pair's_order": {"agree": 3, "disagree": 0}, "mean_difference": 0.0267, "mean_absolute_difference_as_percent_of_the_mean_size": 4.3, "mean_absolute_difference_in_changes_between_members_as_percent_of_their_mean_size": 7.0}, "rev-vdW-DF2 against r²SCAN+rVV10": {"on_each_member's_sign": {"agree": 3, "disagree": 0}, "on_each_pair's_order": {"agree": 3, "disagree": 0}, "mean_difference": -0.0967, "mean_absolute_difference_as_percent_of_the_mean_size": 7.0, "mean_absolute_difference_in_changes_between_members_as_percent_of_their_mean_size": 5.8}, "HSE06 against r²SCAN+rVV10": {"on_each_member's_sign": {"agree": 3, "disagree": 0}, "on_each_pair's_order": {"agree": 3, "disagree": 0}, "mean_difference": 0.0267, "mean_absolute_difference_as_percent_of_the_mean_size": 1.9, "mean_absolute_difference_in_changes_between_members_as_percent_of_their_mean_size": 1.2}}}, {"quantity": "the energy to take off LaX₃(g), in eV", "methods_and_checks": ["r²SCAN+rVV10. Each value is one local removal from the lowest structure that a search found, with ligands from within 5 Å. What stays behind was only relaxed, so a value is an upper bound, and can jump by several eV between members with the atom that was within reach and how well its hole heals. All the methods share those structures, so their agreement doesn't make such a jump a trend in etching. None has been checked against a measurement. RPBE, rev-vdW-DF2 and HSE06 are single points on the r²SCAN+rVV10 structures and lattice, and of those only rev-vdW-DF2 has dispersion. The cell keeps the untreated lattice, so a modified layer can be strained. Energies have no zero-point, thermal or spin–orbit terms, and none is a barrier."], "members": [{"member": "F", "note": "Bonds cut: 3 La–O and 2 La–F. It had 3 of its 3 ligands already.", "r²SCAN+rVV10": 4.34, "RPBE": 2.16, "rev-vdW-DF2": 3.75, "HSE06": 3.31}, {"member": "Cl", "note": "Bonds cut: 3 La–O and 6 La–Cl. It had 3 of its 3 ligands already. With the rest in its lowest known form it would be 5.10 eV in r²SCAN+rVV10.", "r²SCAN+rVV10": 6.26, "RPBE": 3.38, "rev-vdW-DF2": 5.69, "HSE06": 4.82}, {"member": "Br", "note": "Bonds cut: 3 La–O and 7 La–Br. It had 3 of its 3 ligands already. With the rest in its lowest known form it would be 5.06 eV in r²SCAN+rVV10.", "r²SCAN+rVV10": 6.08, "RPBE": 3.03, "rev-vdW-DF2": 5.5, "HSE06": 4.6}], "agreement": {"margin": 0.03, "all methods": {"on_each_member's_sign": {"agree": 3, "disagree": 0}, "on_each_pair's_order": {"agree": 3, "disagree": 0}}, "RPBE against r²SCAN+rVV10": {"on_each_member's_sign": {"agree": 3, "disagree": 0}, "on_each_pair's_order": {"agree": 3, "disagree": 0}, "mean_difference": -2.7, "mean_absolute_difference_as_percent_of_the_mean_size": 48.6, "mean_absolute_difference_in_changes_between_members_as_percent_of_their_mean_size": 45.3}, "rev-vdW-DF2 against r²SCAN+rVV10": {"on_each_member's_sign": {"agree": 3, "disagree": 0}, "on_each_pair's_order": {"agree": 3, "disagree": 0}, "mean_difference": -0.58, "mean_absolute_difference_as_percent_of_the_mean_size": 10.4, "mean_absolute_difference_in_changes_between_members_as_percent_of_their_mean_size": 1.0}, "HSE06 against r²SCAN+rVV10": {"on_each_member's_sign": {"agree": 3, "disagree": 0}, "on_each_pair's_order": {"agree": 3, "disagree": 0}, "mean_difference": -1.32, "mean_absolute_difference_as_percent_of_the_mean_size": 23.7, "mean_absolute_difference_in_changes_between_members_as_percent_of_their_mean_size": 23.4}}}, {"quantity": "the energy to take off H₂O(g), in eV", "methods_and_checks": ["r²SCAN+rVV10. Each value is one local removal from the lowest structure that a search found, with ligands from within 5 Å. What stays behind was only relaxed, so a value is an upper bound, and can jump by several eV between members with the atom that was within reach and how well its hole heals. All the methods share those structures, so their agreement doesn't make such a jump a trend in etching. None has been checked against a measurement. RPBE, rev-vdW-DF2 and HSE06 are single points on the r²SCAN+rVV10 structures and lattice, and of those only rev-vdW-DF2 has dispersion. The cell keeps the untreated lattice, so a modified layer can be strained. Energies have no zero-point, thermal or spin–orbit terms, and none is a barrier."], "members": [{"member": "F", "note": "Bonds cut: 1 La–O. It had 2 of its 2 ligands already.", "r²SCAN+rVV10": 1.06, "RPBE": 0.5, "rev-vdW-DF2": 0.92, "HSE06": 0.8}, {"member": "Cl", "note": "Bonds cut: 2 La–O and 1 O–H. It had 1 of its 2 ligands, and took 1 from other atoms.", "r²SCAN+rVV10": 1.43, "RPBE": 0.68, "rev-vdW-DF2": 1.26, "HSE06": 1.04}, {"member": "Br", "note": "Bonds cut: 2 La–O and 1 O–H. It had 1 of its 2 ligands, and took 1 from other atoms.", "r²SCAN+rVV10": 1.37, "RPBE": 0.56, "rev-vdW-DF2": 1.2, "HSE06": 0.96}], "agreement": {"margin": 0.03, "all methods": {"on_each_member's_sign": {"agree": 3, "disagree": 0}, "on_each_pair's_order": {"agree": 3, "disagree": 0}}, "RPBE against r²SCAN+rVV10": {"on_each_member's_sign": {"agree": 3, "disagree": 0}, "on_each_pair's_order": {"agree": 3, "disagree": 0}, "mean_difference": -0.707, "mean_absolute_difference_as_percent_of_the_mean_size": 54.9, "mean_absolute_difference_in_changes_between_members_as_percent_of_their_mean_size": 67.6}, "rev-vdW-DF2 against r²SCAN+rVV10": {"on_each_member's_sign": {"agree": 3, "disagree": 0}, "on_each_pair's_order": {"agree": 3, "disagree": 0}, "mean_difference": -0.16, "mean_absolute_difference_as_percent_of_the_mean_size": 12.4, "mean_absolute_difference_in_changes_between_members_as_percent_of_their_mean_size": 8.1}, "HSE06 against r²SCAN+rVV10": {"on_each_member's_sign": {"agree": 3, "disagree": 0}, "on_each_pair's_order": {"agree": 3, "disagree": 0}, "mean_difference": -0.353, "mean_absolute_difference_as_percent_of_the_mean_size": 27.5, "mean_absolute_difference_in_changes_between_members_as_percent_of_their_mean_size": 40.5}}}]}